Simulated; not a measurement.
{"series": "Reactions of MoO2Cl2 in the gas: [3+2] addition at Mo–O", "what_changes": "the other molecule", "about": "These values are gathered from the members' own records, and the series may have further members that aren't given here. A pair of members is compared in the methods that have both. The methods disagree on it if two put it in opposite orders, each by more than any stated margin, and it's otherwise too close to tell if one is within that margin. Signs are counted likewise. A percentage is null where the mean size is within the margin. Agreement between methods doesn't show that they're right.", "quantities": [{"quantity": "the reaction's enthalpy at 298 K, in kJ/mol", "methods_and_checks": ["Single points in def2-TZVPD in PySCF, on ωB97X-D3(BJ) structures (or in a few cases ωB97X-V's) that the learned potential OrbMol-v2 proposed, with harmonic thermal terms. Each is one reaction of free molecules in the gas, which was listed by rule, and the pair may react faster in another way. Against measurements on small molecules, ωB97M-V missed three of our five marks. Its reaction enthalpies are off by 7 kJ/mol on average (8%) in 27 cases with no transition metal, which passed, and by 20 (24%) in 14 with one, which missed. Its 16 rates of abstraction are off threefold on average, which passed. Its 12 other rates are off twentyfold, and their changes between like cases by 106%, which missed. The worst are its only two of transition metals: Ti(NMe2)4 with NH3 is ten million times too slow, for no known reason, and Fe(CO)4 with H2, which changes spin, 20,000 times too fast. Its 20 activation energies are off by 7 kJ/mol (42%), which missed. In that order CCSD(T), which lacks that Ti case, is off by 6%, 16%, elevenfold, eightfold and 21%. Four more cases have no calculated rate. Nearly all the rates are of silanes and germanes, and none is of Mo, W, Ru, Rh or Ir, nor of an exchange between centres, a silylation, an addition to an oxo or a transfer of O."], "members": [{"member": "MoO2Cl2 + CH3OH → Mo(OHCH2O)(OH)Cl2 (Mo(OHCH2O)(OH)Cl2 as a triplet)", "note": "Its own record has doubts.", "ωB97M-V": -4.9, "PW6B95-D3(BJ)": 19.7, "PBE0-D3(BJ)": 14.1, "r²SCAN-D4": 57.6}, {"member": "MoO2Cl2 + CH4 → Mo(CH3O)(OH)Cl2 (Mo(CH3O)(OH)Cl2 as a triplet)", "ωB97M-V": 87.7, "PW6B95-D3(BJ)": 107.0, "PBE0-D3(BJ)": 100.9, "r²SCAN-D4": 151.4}, {"member": "MoO2Cl2 + GeH4 → Mo(GeH3O)(OH)Cl2 (Mo(GeH3O)(OH)Cl2 as a triplet)", "note": "Its own record has doubts.", "ωB97M-V": -40.3, "PW6B95-D3(BJ)": -20.3, "PBE0-D3(BJ)": -21.2, "r²SCAN-D4": 24.9}, {"member": "MoO2Cl2 + H2 → Mo(OH)2Cl2 (Mo(OH)2Cl2 as a triplet)", "note": "Its own record has doubts.", "ωB97M-V": -10.2, "PW6B95-D3(BJ)": 13.1, "PBE0-D3(BJ)": 3.8, "r²SCAN-D4": 56.9}, {"member": "MoO2Cl2 + HCHO → Mo(HCOO)(OH)Cl2 (Mo(HCOO)(OH)Cl2 as a triplet)", "note": "Its own record has doubts.", "ωB97M-V": -68.9, "PW6B95-D3(BJ)": -49.8, "PBE0-D3(BJ)": -55.9, "r²SCAN-D4": -17.2}, {"member": "MoO2Cl2 + NH3 → Mo(NH2O)(OH)Cl2 (Mo(NH2O)(OH)Cl2 as a triplet)", "note": "Its own record has doubts.", "ωB97M-V": 163.0, "PW6B95-D3(BJ)": 182.8, "PBE0-D3(BJ)": 174.3, "r²SCAN-D4": 221.9}, {"member": "MoO2Cl2 + Si2H6 → Mo(SiH3O)2Cl2 (Mo(SiH3O)2Cl2 as a triplet)", "ωB97M-V": -195.8, "PW6B95-D3(BJ)": -170.4, "PBE0-D3(BJ)": -156.3, "r²SCAN-D4": -119.8}, {"member": "MoO2Cl2 + SiH4 → Mo(SiH3O)(OH)Cl2 (Mo(SiH3O)(OH)Cl2 as a triplet)", "note": "Its own record has doubts.", "ωB97M-V": -93.7, "PW6B95-D3(BJ)": -73.0, "PBE0-D3(BJ)": -73.7, "r²SCAN-D4": -28.3}], "agreement": {"margin": 4.0, "all methods": {"on_each_member's_sign": {"agree": 5, "disagree": 3}, "on_each_pair's_order": {"agree": 27, "disagree": 0, "too_close_to_tell": 1}}, "PW6B95-D3(BJ) against ωB97M-V": {"on_each_member's_sign": {"agree": 6, "disagree": 2}, "on_each_pair's_order": {"agree": 28, "disagree": 0}, "mean_difference": 21.5, "mean_absolute_difference_as_percent_of_the_mean_size": 25.9, "mean_absolute_difference_in_changes_between_members_as_percent_of_their_mean_size": 2.2}, "PBE0-D3(BJ) against ωB97M-V": {"on_each_member's_sign": {"agree": 6, "disagree": 1, "too_close_to_tell": 1}, "on_each_pair's_order": {"agree": 28, "disagree": 0}, "mean_difference": 18.6, "mean_absolute_difference_as_percent_of_the_mean_size": 22.4, "mean_absolute_difference_in_changes_between_members_as_percent_of_their_mean_size": 7.0}, "r²SCAN-D4 against ωB97M-V": {"on_each_member's_sign": {"agree": 5, "disagree": 3}, "on_each_pair's_order": {"agree": 27, "disagree": 0, "too_close_to_tell": 1}, "mean_difference": 63.8, "mean_absolute_difference_as_percent_of_the_mean_size": 76.8, "mean_absolute_difference_in_changes_between_members_as_percent_of_their_mean_size": 6.1}}}]}